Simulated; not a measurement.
{"property": "structure and energy of a dislocation's core", "host": "GaP", "host_structure": "zinc-blende", "dislocation": "perfect screw dislocation", "burgers_vector": "1/2⟨110⟩, 3.86 Å long", "line": "⟨110⟩", "form": "glide set, reconstructed with a double period", "series": "The perfect screw dislocation by host and by form, and the dislocations of GaP.", "cell": "A periodic cell of 288 atoms, 7.7 Å long along the line, has two straight dislocations of opposite sign. Each lies 19 Å from the nearest other, and the cell was strained to cancel its mean stress, except along the line. They were begun undissociated, and the cell is too small for widely split partials.", "method": "Plane-wave PAW DFT, at 0 K, with no vibrations or spin–orbit coupling. Every run has a cutoff of 330 eV (the middle of its fade, and below the program's default for many elements) and Gaussian smearing of 0.01 eV. r²SCAN relaxed the structures, at its own lattice. The values in HSE06 and a dielectric-dependent r²SCAN hybrid (10.7% exact exchange, which is 1/ε∞ in r²SCAN) are single points on those. Each supercell's energy follows the DFT code's search for lower electronic states, magnetic ones included. Forces are under 0.005 eV/Å on a 1×1×2 k-mesh that is shifted by a quarter step. The final energies and bands are on Γ-centred meshes, of 1×1×6 in r²SCAN, and 1×1×4 in HSE06 and the dielectric-dependent r²SCAN hybrid.", "search": "Classical potentials, fitted to other crystals of this sort or to this one, relaxed 7580 starts from elasticity, some after heating. DFT relaxed 2 of their low or well-known forms. It also relaxed 3 from further searches in this crystal or its relatives, by DFT or with a potential's help. The learned potential PET-MAD then relaxed 320 random leaps from the lowest, and DFT relaxed 2 of its other forms. Only neutral, stoichiometric cells of this period were tried.", "definition": "Energies are for each Å of one dislocation, as the mean of the two. The excess is over the same atoms in the perfect crystal, and depends on this cell. The core's energy is that less the array's anisotropic elastic energy, such that a lone dipole of width d along x has 2 E_core + 2 K ln(d/b). So it depends on the choice of b as the core's radius. The excess volume is the cell's over the crystal's for the same atoms, at the crystal's length along the line. Forms are compared by the core's energy, with r²SCAN's elastic energies in every method.", "known_errors": "This kind of calculation missed its check against measurements. Only 4 of 11 HSE06 level depths were within a factor of 1.5 (median error 61%), and those of partials in CdTe, ZnSe and GaN, which charge each other in these cells, were 680–850% too deep. r²SCAN matched 9 of 11 imaged forms, no better than guessing, missing AlN's edge and GaN's mixed core. Two spacings in CdTe were 1% and 11% too wide. Energies and bond lengths are unchecked. For the lowest forms of 12 partials and Lomer dislocations, a cell with 1.8 times the atoms changed the core's energy by 0.005 eV/Å (2%) on average, and the array's HSE06 gap by 0.05 eV (5%). Split and metallic cores can change several times as much. In 19 random cases, twice as many leaps from another seed found a lower form twice, by up to 0.015 eV/Å (4%), and once missed the first search's, by 0.07 eV/Å (12%). In 58 tests of r²SCAN, PBEsol and RPBE on small cells, these settings gave forces within 0.5% of those at 600 eV with the default cores.", "doubts": ["Some of these results are doubtful; see the notes after them."], "excess_energy_eV_per_ang": {"r²SCAN": 0.905, "HSE06": 0.896, "dielectric-dependent r²SCAN hybrid": 0.937}, "in_r²SCAN": {"core_energy_eV_per_ang": 0.469, "elastic_energy_eV_per_ang": 0.436, "prefactor_K_eV_per_ang": 0.403, "excess_volume_ang3_per_ang": 2.3, "crystal": {"lattice_ang": {"a": 5.452}, "stiffness_GPa": {"C11": 142, "C12": 61, "C44": 73}}}, "forms": {"energy_over_r²SCAN's_lowest_form_eV_per_ang": {"a bonding from a further search, split or spread over 8 Å": {"r²SCAN": 0.0, "HSE06": 0.0, "dielectric-dependent r²SCAN hybrid": 0.0}}}, "Kohn_Sham_levels": {"about": "In eV above the perfect crystal's valence edge, as the potential at the atoms farthest from the cores places it, and at the mesh's k-points. Each lowest_empty_level includes any fall that r²SCAN finds on a mesh with 3×3 points across the line, which catches valleys away from Γ. They include the shifts from the array's strain. Where has_gap is false, bands overlap or are partly filled. bands has up to four filled and four empty ones that reach into the gap (in a magnetic cell each is one spin's), each as its lowest and highest level, its filling, and at its end nearest mid-gap its shares within 2.3 bonds of each core (where an even spread gives 0.11).", "r²SCAN": {"crystal's_gap": 1.85, "highest_filled_level": 0.16, "lowest_empty_level": 1.38, "has_gap": true}, "HSE06": {"crystal's_gap": 2.23, "highest_filled_level": 0.17, "lowest_empty_level": 1.85, "has_gap": true, "bands": [[-0.26, 0.05, 1.0, 0.11, 0.12], [-0.23, 0.17, 1.0, 0.11, 0.11], [1.88, 2.19, 0.0, 0.38, 0.36], [1.9, 2.19, 0.0, 0.07, 0.61], [1.9, 2.56, 0.0, 0.45, 0.2], [1.95, 2.56, 0.0, 0.21, 0.38]]}, "dielectric-dependent r²SCAN hybrid": {"crystal's_gap": 2.35, "highest_filled_level": 0.17, "lowest_empty_level": 1.91, "has_gap": true}}, "structure_in_r²SCAN": {"about": "z is along the line, and y normal to {111}. The atoms nearest to a core are given as element, x, y and z in Å from its middle, and Löwdin charge in e (less the cell's mean). Atoms count as bonded within 1.2 times the crystal's bond, and like ones that share no unlike neighbour within 1.22 times their covalent radii's sum and 1.4 bonds (1.5 if both lack a neighbour).", "cell_ang": [[20.42, -18.9, 1.93], [19.86, 18.9, -1.93], [0.0, 0.0, 7.71]], "one of the two cores": {"period_ang": 7.71, "in_7.71_ang_of_line": {"rings_of_3_4_5_or_7_atoms": {"5": 4, "7": 8}, "atoms_without_their_four_usual_neighbours": {"Ga bonded to 1 Ga and 3 P": 2, "P bonded to 3 Ga and 1 P": 2}}, "shortest_and_longest_bonds_ang": {"Ga–P": [2.3, 2.52], "P–P": [2.3, 2.3], "Ga–Ga": [2.62, 2.62]}, "least_and_greatest_bond_angle_deg": [91, 127], "least_and_greatest_Voronoi_volume_percent_over_the_crystal's": [-4.0, 8.3], "atoms": ["P 0.52 -0.36 4.24 0.00", "P 0.50 -0.38 6.55 0.00", "Ga -1.07 0.71 0.23 -0.01", "Ga -1.04 0.75 2.85 -0.01", "Ga 2.57 0.51 7.54 0.12", "Ga 0.41 -2.61 3.25 0.12", "Ga 2.66 0.55 3.90 0.10", "Ga 0.41 -2.70 6.89 0.10", "P -3.10 -0.13 3.74 -0.13", "P -0.96 2.96 7.05 -0.13", "P -3.21 -0.18 7.66 -0.11", "P -0.96 3.07 3.13 -0.11", "P 3.60 -0.27 1.83 -0.10", "P 1.49 -3.32 1.25 -0.10", "P 2.44 2.82 0.57 -0.12", "P -1.80 -3.29 2.53 -0.12", "P 2.45 2.87 4.45 -0.12", "P -1.84 -3.32 6.35 -0.12", "P 3.86 -0.30 5.70 -0.11", "P 1.61 -3.54 5.08 -0.11", "Ga -3.02 -2.47 4.30 0.12", "Ga 1.26 3.69 6.51 0.12", "Ga 1.29 3.69 2.63 0.12", "Ga -3.00 -2.51 0.47 0.12", "Ga -4.22 0.65 5.65 0.12", "Ga -2.08 3.75 5.14 0.12", "Ga -4.34 0.62 1.83 0.11", "Ga -2.09 3.86 1.24 0.11"]}}, "notes_on_the_results": {"doubts": ["The lowest form here is split into two 30° partials, side by side. "]}, "run_times": ["r²SCAN relaxations of a clean dipole's atoms and cell, in the DFT code, 4 runs (288 atoms): 787 to 2,186 s each on 16 vCPUs (AMD EPYC, Intel Xeon).", "r²SCAN band edges of a clean dipole, in the DFT code, 2 runs (288 atoms): 74 to 110 s each on 16 vCPUs (AMD EPYC).", "r²SCAN band edges of a clean dipole, in the DFT code (288 atoms): 36 s on one H200.", "r²SCAN single point of a clean dipole, with a search for lower electronic states, in the DFT code (288 atoms): 22 s on one H200.", "HSE06 single point of a clean dipole, with a search for lower electronic states, in the DFT code (288 atoms): 45 s on one H200.", "dielectric-dependent r²SCAN hybrid single point of a clean dipole, with a search for lower electronic states, in the DFT code (288 atoms): 66 s on one H100.", "a search for other forms of the cores, with the learned potential PET-MAD, 2 runs (288 atoms): 483 to 647 s each on 16 vCPUs (AMD EPYC, Intel Xeon).", "r²SCAN single point of the perfect supercell, with a search for lower electronic states, in the DFT code (288 atoms): 22 s on one H200.", "HSE06 single point of the perfect supercell, with a search for lower electronic states, in the DFT code (288 atoms): 38 s on one H100.", "dielectric-dependent r²SCAN hybrid single point of the perfect supercell, with a search for lower electronic states, in the DFT code (288 atoms): 58 s on one H200.", "r²SCAN relaxations of a clean dipole's atoms and cell, in the DFT code (288 atoms): 38 s on one H100."]}